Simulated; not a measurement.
{"formula": "AgMgP2O7", "space_group": "C2", "property": "altermagnetism and spin splitting", "method": {"name": "r²SCAN", "program": "dft", "known_error": "Its classing of a given order agreed with a second analysis for all 137 antiferromagnets in our tests, so it is as sure as the calculated order and structure."}, "notes": ["In the calculated order, spins are opposed in all of the Ag–Ag pairs at 4.56 Å and in none at 5.40 Å. The real crystal's pattern can be another.", "The remaining notes are on the crystal's structure and ground state.", "r²SCAN can choose the wrong magnetic order, or give one to a crystal that really has none."], "caution": "The crystal's structure or ground state is in some doubt; see the notes after the results.", "values": {"is_altermagnet": false, "largest_spin_moment_within_a_sphere_μB": 0.48}, "structure": {"cell": {"a": 6.718, "b": 8.455, "c": 4.556, "beta": 104.14}, "sites": [["Ag", "2a", 0, 0, 0], ["Mg", "2a", 0, 0.6193, 0], ["P", "4c", 0.2033, 0.2958, 0.4123], ["O", "2b", 0, 0.2341, 0.5], ["O", "4c", 0.1323, 0.8003, 0.2883], ["O", "4c", 0.1698, 0.4532, 0.2589], ["O", "4c", 0.2457, 0.1609, 0.2095]], "relaxed_in": "r²SCAN", "starting_structure": "a guess, made by putting other elements into another crystal's structure, and relaxing or resizing it with learned potentials"}, "ground_state": {"method": "r²SCAN", "program": "dft", "energy_above_hull_meV_per_atom": 1, "magnetic_order": "antiferromagnetic"}, "notes_on_the_results": {"notes": ["It isn't an altermagnet, since a translation takes one spin's atoms to the other's, which makes the two spins' bands the same at every k-point. None of the orders that were searched is one.", "The remaining notes are on the crystal's structure and ground state.", "Without a U, the gap in r²SCAN of a compound with moments on an open d shell can be several times too narrow."]}}